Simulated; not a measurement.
{"material": "amorphous Mg₄₅Si₄₀Ta₁₅ oxynitride with 8% N", "family": "silicate, aluminate and oxynitride glasses", "design": {"Al": 0, "Mg": 45, "Sr": 0, "La": 0, "Y": 0, "Sc": 0, "Ta": 15, "Ti": 0, "nitrogen": 8}, "nominal_atomic_percent": {"Mg": 17.56, "Si": 15.61, "Ta": 5.85, "O": 56.1, "N": 4.88}, "method": "One small cell of this glass, which a learned potential quenched from the melt. r²SCAN in the DFT code relaxed the atoms without spin, in a cell whose volume the potential had set, and HSE06 was run on the result. A gap lies between a cell's highest filled and lowest empty levels at Γ, so tail and defect states count. The formation energy is from the elements' crystals and O₂ and N₂ molecules, with no correction. The quench is many orders of magnitude faster than any real melt's, and the glass has no hydrogen or pores, so a deposited film may be denser or lighter. This composition may crystallise, unmix or lose nitrogen when it is really melted.", "check_against_measurements": "None of these values has been checked against measurements.", "atoms_in_the_cell": {"Mg": 14, "N": 4, "O": 44, "Si": 13, "Ta": 4}, "shows_crystalline_order": false, "formation_energy_ev_per_atom": -2.753, "r2scan_gap_ev": 3.834, "hse06_gap_ev": 4.825, "relaxation": {"converged": true, "steps": 9, "energy_change_ev": -0.147, "largest_force_left_ev_per_angstrom": 0.013}, "structure_from_the_learned_potential": {"cubic_cell_side_angstrom": 10.012, "positions_angstrom": {"Mg": [[5.398, 9.82, 7.586], [4.753, 2.033, 0.503], [5.432, 5.93, 4.659], [0.734, 4.874, 2.905], [7.356, 7.71, 2.044], [5.234, 9.051, 4.6], [2.804, 7.591, 3.48], [6.217, 6.36, 7.957], [3.869, 3.977, 3.032], [4.442, 4.159, 7.751], [2.339, 2.371, 7.973], [9.688, 9.944, 3.31], [2.948, 9.612, 0.44], [8.116, 0.829, 0.662]], "N": [[6.799, 2.427, 0.071], [1.646, 7.239, 6.627], [6.351, 6.094, 0.988], [8.514, 4.388, 9.624]], "O": [[3.506, 1.062, 1.671], [4.257, 6.137, 2.839], [1.266, 4.658, 9.433], [3.599, 5.75, 0.306], [1.237, 6.335, 4.155], [9.839, 5.182, 6.081], [6.868, 9.322, 0.981], [6.334, 4.321, 8.018], [7.329, 2.481, 4.253], [6.056, 8.194, 8.64], [0.106, 5.909, 1.366], [1.806, 1.064, 9.296], [5.275, 3.612, 1.762], [3.914, 2.526, 6.809], [2.264, 4.081, 1.851], [0.589, 9.693, 7.519], [9.699, 9.62, 0.084], [5.431, 1.122, 5.259], [4.568, 8.058, 0.923], [4.102, 7.347, 5.151], [1.157, 2.929, 6.61], [4.754, 0.195, 9.499], [6.771, 9.13, 5.994], [1.388, 0.597, 3.285], [3.65, 9.437, 3.698], [6.799, 1.322, 7.539], [9.192, 8.329, 2.247], [9.871, 3.372, 4.209], [4.851, 3.999, 4.855], [8.527, 2.882, 6.5], [8.844, 0.338, 5.004], [6.805, 6.467, 6.093], [1.937, 8.144, 1.78], [8.874, 1.529, 2.344], [4.187, 6.068, 7.395], [1.856, 8.308, 9.31], [9.66, 6.887, 9.252], [8.219, 4.132, 2.472], [3.479, 3.353, 9.389], [9.142, 7.607, 5.408], [9.201, 1.67, 8.885], [3.384, 2.153, 4.047], [3.396, 8.779, 7.279], [6.742, 7.737, 3.905]], "Si": [[5.65, 8.925, 0.011], [8.585, 2.77, 3.303], [2.639, 4.432, 0.305], [9.842, 5.374, 9.818], [0.337, 0.556, 8.916], [0.445, 6.602, 5.559], [7.506, 7.74, 5.391], [2.937, 0.777, 3.153], [9.932, 3.564, 5.905], [4.432, 2.462, 5.281], [1.739, 8.551, 7.722], [3.398, 7.205, 6.588], [4.705, 6.438, 1.287]], "Ta": [[7.675, 3.002, 8.476], [6.952, 4.229, 1.057], [0.377, 7.895, 0.828], [7.44, 1.218, 5.715]]}}, "structure_relaxed_by_dft": {"cubic_cell_side_angstrom": 10.012, "positions_angstrom": {"Mg": [[5.451, 9.813, 7.597], [4.772, 2.023, 0.518], [5.414, 5.916, 4.683], [0.753, 4.852, 2.907], [7.377, 7.724, 2.035], [5.22, 9.089, 4.575], [2.807, 7.577, 3.501], [6.212, 6.344, 7.936], [3.915, 3.955, 3.019], [4.454, 4.143, 7.769], [2.315, 2.408, 7.982], [9.666, 9.987, 3.268], [2.939, 9.658, 0.414], [8.122, 0.85, 0.626]], "N": [[6.768, 2.426, 0.049], [1.621, 7.204, 6.641], [6.37, 6.098, 1.023], [8.535, 4.375, 9.64]], "O": [[3.536, 1.054, 1.682], [4.255, 6.119, 2.842], [1.294, 4.633, 9.429], [3.639, 5.735, 0.295], [1.215, 6.319, 4.168], [9.773, 5.168, 6.073], [6.881, 9.332, 0.961], [6.343, 4.33, 7.996], [7.293, 2.546, 4.262], [6.056, 8.167, 8.655], [0.155, 5.891, 1.367], [1.815, 1.063, 9.274], [5.344, 3.589, 1.775], [3.92, 2.506, 6.817], [2.303, 4.087, 1.859], [0.571, 9.657, 7.543], [9.735, 9.631, 0.124], [5.426, 1.14, 5.221], [4.582, 8.066, 0.962], [4.081, 7.339, 5.148], [1.179, 2.979, 6.593], [4.766, 0.182, 9.49], [6.748, 9.144, 5.99], [1.346, 0.676, 3.196], [3.582, 9.452, 3.74], [6.811, 1.318, 7.537], [9.212, 8.321, 2.242], [9.879, 3.346, 4.204], [4.833, 3.998, 4.852], [8.542, 2.832, 6.476], [8.801, 0.364, 4.961], [6.784, 6.486, 6.077], [1.948, 8.139, 1.805], [8.806, 1.561, 2.331], [4.182, 6.046, 7.389], [1.87, 8.3, 9.34], [9.698, 6.866, 9.233], [8.245, 4.184, 2.513], [3.505, 3.343, 9.404], [9.12, 7.597, 5.392], [9.194, 1.66, 8.878], [3.365, 2.162, 4.045], [3.378, 8.736, 7.295], [6.741, 7.765, 3.89]], "Si": [[5.648, 8.916, 0.016], [8.569, 2.789, 3.319], [2.66, 4.424, 0.309], [9.872, 5.362, 9.819], [0.336, 0.545, 8.924], [0.413, 6.577, 5.57], [7.487, 7.754, 5.38], [2.902, 0.794, 3.148], [9.921, 3.551, 5.896], [4.405, 2.469, 5.278], [1.716, 8.519, 7.748], [3.378, 7.185, 6.59], [4.714, 6.44, 1.296]], "Ta": [[7.653, 2.995, 8.503], [6.994, 4.256, 1.082], [0.407, 7.883, 0.839], [7.426, 1.26, 5.696]]}}, "run_times": ["a learned potential's quench at 7 K/ps in LAMMPS, 4 melts to a run, 4 runs (397 to 400 atoms): 2,843 to 4,220 s each on 4 vCPUs (AMD EPYC, Intel Xeon).", "a learned potential's quench of 6 small cells in LAMMPS (79 atoms): 208 s on 4 vCPUs (AMD EPYC).", "r²SCAN relaxation, 6 runs (79 to 82 atoms): 35 to 83 s each on 16 vCPUs (Intel Xeon).", "r²SCAN single point, 6 runs (79 to 82 atoms): 5 to 14 s each on 16 vCPUs (AMD EPYC, Intel Xeon).", "HSE06 single point, 6 runs (79 to 82 atoms): 20 to 41 s each on 16 vCPUs (Intel Xeon)."]}